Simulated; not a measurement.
{"series": "The ideal strength of WC-type crystals in tension along [0 0 0 1]", "what_changes": "the crystal", "about": "These values are gathered from the members' own records, and the series may have further members that aren't given here. A pair of members is compared in the methods that have both. The methods disagree on it if two put it in opposite orders, each by more than any stated margin, and it's otherwise too close to tell if one is within that margin. Signs are counted likewise. A percentage is null where the mean size is within the margin. Agreement between methods doesn't show that they're right.", "quantities": [{"quantity": "the peak stress, in GPa", "methods_and_checks": ["The ideal strength is the first peak of the true stress against the engineering strain, along a path that keeps the cell's periodicity and the symmetry that the load leaves. It is an upper bound for a crystal with no defects, and real ones usually fail far below it. Each functional followed its own path in VASP 6.6.1 (a patched build). On the cases calculated so far, the main method missed its check against published measurements, most of them taken from abstracts or at second hand: the limit in tension should be at least the strength of the best whiskers, nanowires and sheets, and was 2.4 times that at the median of 31 axes. But it was over 10% below in 5, mostly fcc metals along [1 1 0], whose measurements are themselves doubtful. Over all, the order was right in 84% of the pairs whose measurements differ by over 30%."], "members": [{"member": "WC-type MoP", "note": "In r²SCAN the path becomes unstable at about 15.3% strain and 37.1 GPa, which is 72% of its highest stress, by a soft phonon at q = (0, 0.5, 0.25). Beyond that the crystal would leave this path. It may fail there, or turn into a less symmetric form that carries more, which wasn't followed.", "r2SCAN": 51.6, "PBEsol": 51.7, "RPBE": 46.9}, {"member": "WC-type TaN", "note": "In r²SCAN the path becomes unstable at about 15.2% strain and 88.2 GPa, which is 73% of its highest stress, by a soft phonon at Γ. Beyond that the crystal would leave this path. It may fail there, or turn into a less symmetric form that carries more, which wasn't followed.", "r2SCAN": 121.0, "PBEsol": 118.1, "RPBE": 104.8}, {"member": "WC-type WC", "note": "In r²SCAN the path becomes unstable at about 12.5% strain and 83.8 GPa, which is 75% of its highest stress, by a soft phonon at Γ. Beyond that the crystal would leave this path. It may fail there, or turn into a less symmetric form that carries more, which wasn't followed.", "r2SCAN": 111.9, "PBEsol": 109.5, "RPBE": 100.9}], "agreement": {"margin": 0.2, "all methods": {"on_each_member's_sign": {"agree": 3, "disagree": 0}, "on_each_pair's_order": {"agree": 3, "disagree": 0}}, "PBEsol against r2SCAN": {"on_each_member's_sign": {"agree": 3, "disagree": 0}, "on_each_pair's_order": {"agree": 3, "disagree": 0}, "mean_difference": -1.73, "mean_absolute_difference_as_percent_of_the_mean_size": 1.9, "mean_absolute_difference_in_changes_between_members_as_percent_of_their_mean_size": 4.3}, "RPBE against r2SCAN": {"on_each_member's_sign": {"agree": 3, "disagree": 0}, "on_each_pair's_order": {"agree": 3, "disagree": 0}, "mean_difference": -10.6, "mean_absolute_difference_as_percent_of_the_mean_size": 11.2, "mean_absolute_difference_in_changes_between_members_as_percent_of_their_mean_size": 16.6}}}, {"quantity": "the strain at the peak, in per cent", "methods_and_checks": ["The ideal strength is the first peak of the true stress against the engineering strain, along a path that keeps the cell's periodicity and the symmetry that the load leaves. It is an upper bound for a crystal with no defects, and real ones usually fail far below it. Each functional followed its own path in VASP 6.6.1 (a patched build). On the cases calculated so far, the main method missed its check against published measurements, most of them taken from abstracts or at second hand: the limit in tension should be at least the strength of the best whiskers, nanowires and sheets, and was 2.4 times that at the median of 31 axes. But it was over 10% below in 5, mostly fcc metals along [1 1 0], whose measurements are themselves doubtful. Over all, the order was right in 84% of the pairs whose measurements differ by over 30%."], "members": [{"member": "WC-type MoP", "note": "In r²SCAN the path becomes unstable at about 15.3% strain and 37.1 GPa, which is 72% of its highest stress, by a soft phonon at q = (0, 0.5, 0.25). Beyond that the crystal would leave this path. It may fail there, or turn into a less symmetric form that carries more, which wasn't followed.", "r2SCAN": 37.5, "PBEsol": 37.5, "RPBE": 37.5}, {"member": "WC-type TaN", "note": "In r²SCAN the path becomes unstable at about 15.2% strain and 88.2 GPa, which is 73% of its highest stress, by a soft phonon at Γ. Beyond that the crystal would leave this path. It may fail there, or turn into a less symmetric form that carries more, which wasn't followed.", "r2SCAN": 32.5, "PBEsol": 32.5, "RPBE": 30.0}, {"member": "WC-type WC", "note": "In r²SCAN the path becomes unstable at about 12.5% strain and 83.8 GPa, which is 75% of its highest stress, by a soft phonon at Γ. Beyond that the crystal would leave this path. It may fail there, or turn into a less symmetric form that carries more, which wasn't followed.", "r2SCAN": 27.5, "PBEsol": 30.0, "RPBE": 27.5}], "agreement": {"margin": 2.0, "all methods": {"on_each_member's_sign": {"agree": 3, "disagree": 0}, "on_each_pair's_order": {"agree": 3, "disagree": 0}}, "PBEsol against r2SCAN": {"on_each_member's_sign": {"agree": 3, "disagree": 0}, "on_each_pair's_order": {"agree": 3, "disagree": 0}, "mean_difference": 0.833, "mean_absolute_difference_as_percent_of_the_mean_size": 2.6, "mean_absolute_difference_in_changes_between_members_as_percent_of_their_mean_size": 25.0}, "RPBE against r2SCAN": {"on_each_member's_sign": {"agree": 3, "disagree": 0}, "on_each_pair's_order": {"agree": 3, "disagree": 0}, "mean_difference": -0.833, "mean_absolute_difference_as_percent_of_the_mean_size": 2.6, "mean_absolute_difference_in_changes_between_members_as_percent_of_their_mean_size": 25.0}}}]}